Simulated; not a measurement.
{"reaction": "Co(CO)3 + NH3 → CoH(NH2)(CO)3", "what": "Oxidative addition in the gas: the metal inserts into the N–H bond of NH3.", "about": "One reaction of two uncharged molecules in the gas. The first is a precursor for atomic layer or chemical vapour deposition, a fragment of one or the product of its earlier exchanges, and the other a co-reactant, etchant, by-product or radical that it may meet. Such reactions run where doses overlap, and are only analogues of those on a surface. The reaction was listed by rule, so the same pair may react faster in another way, and its molecules may never have been made. Each is taken as a monomer, though some, such as BH3 and many of Al's, dimerise. Formulas show which atoms are joined, and no multiple bonds.", "method": {"program": "PySCF 2.15.1, in Gaussian basis sets with density fitting. Elements beyond Kr have scalar-relativistic core potentials, and lighter ones no relativity.", "search": "The learned potential OrbMol-v2 searched each molecule's shapes, conformers and spins. It sought the path from random guesses with the bonds half made, and by drawing the free molecules together, and followed each saddle down on both sides. Isomers of one complex are taken to interconvert freely.", "structures": "The lowest few forms of each molecule and the lowest path's saddles were relaxed in ωB97X-D3(BJ), in def2-TZVP with def2-SVP on C and H. So were that path's intermediates, and the reactants' complex and the deepest one where the potential binds them by over 34 kJ/mol, in one whole spin. That functional also gave the harmonic vibrations (by finite differences), the dipoles, the Mayer bond orders and the Hirshfeld charges, whose free atoms are spherical, spin-restricted Hartree–Fock ones.", "energies": "Single points on those structures in def2-TZVPD, with no counterpoise correction. ωB97M-V is the main method, and each molecule has the spin that is lowest in it. Open shells are unrestricted, and so is a singlet saddle, pair's complex or molecule with a partly filled d shell, where ωB97X-D3(BJ) finds that lower. Those states were tested for stability only in that functional, from which the others start. The d⁰ molecules of Cr, Ru and Os were tested too, unless a doubt says otherwise, but are taken as open shells only where all four functionals prefer that by 8 kJ/mol or more, since exact exchange favours it. Other singlet molecules are restricted and untested. r²SCAN has no exact exchange, and usually puts barriers too low. Spin–orbit coupling is left out, but for the levels of free O, OH and halogen atoms, which are from separate first-order PBE0 runs in our DFT code.", "CCSD(T)": "On restricted Hartree–Fock orbitals with a frozen core, in def2-TZVPP, plus MP2's change on going to def2-QZVPP. It isn't extrapolated to a complete basis. Transition metals' outer s and p shells, and the d shells of Ga to Br and In to I, are correlated in these valence bases with no counterpoise correction, which overbinds their saddles and complexes (by up to 26 kJ/mol, or 39%, in a few tests in MP2).", "thermal_terms": "Ideal gases at 1 bar, of rigid rotors with unscaled harmonic vibrations, each in one conformer. The entropy of modes under about 100 cm⁻¹ is damped by Grimme's formula. All the methods share these terms.", "rates": "Transition-state theory from the free reactants over each saddle, with Eckart's tunnelling. That is in series with their meeting, as hard spheres 5 Å across, and with the products' parting, by detailed balance with such a meeting (or for a single product, with its falling apart at kT/h). They're forward rates, in the limit of high pressure, with any complex in a steady state. An error of 10 kJ/mol changes one eightfold at 300 °C. The shared entropies' error can be tenfold too, and isn't in the spread."}, "known_errors": ["Against measurements on small molecules, ωB97M-V missed three of our five marks. Its reaction enthalpies are off by 7 kJ/mol on average (8%) in 27 cases with no transition metal, which passed, and by 20 (24%) in 14 with one, which missed. Its 16 rates of abstraction are off threefold on average, which passed. Its 12 other rates are off twentyfold, and their changes between like cases by 106%, which missed. The worst are its only two of transition metals: Ti(NMe2)4 with NH3 is ten million times too slow, for no known reason, and Fe(CO)4 with H2, which changes spin, 20,000 times too fast. Its 20 activation energies are off by 7 kJ/mol (42%), which missed. In that order CCSD(T), which lacks that Ti case, is off by 6%, 16%, elevenfold, eightfold and 21%. Four more cases have no calculated rate. Nearly all the rates are of silanes and germanes, and none is of Mo, W, Ru, Rh or Ir, nor of an exchange between centres, a silylation, an addition to an oxo or a transfer of O.", "In 47 random cases with a rate, most of them small, a separate search from other random starts gave one over ten times higher in 1 (2%), by 300,000 times, and over ten times lower in 2.", "DFT refines only the potential's lowest saddle for a stage, unless that fails. "], "molecules": {"Co(CO)3": {"spin": "doublet", "charges_e": ["Co +0.06"], "dipole_D": 0.0, "symmetry_number": 6}, "NH3": {"spin": "singlet", "reacting_bonds": ["N–H 1.01 Å, order 1.00"], "charges_e": ["N -0.33"], "dipole_D": 1.7, "symmetry_number": 3}, "CoH(NH2)(CO)3": {"spin": "doublet", "reacting_bonds": ["Co–N 1.83 Å, order 0.97", "Co–H 1.46 Å, order 0.76"], "charges_e": ["Co +0.01"], "dipole_D": 0.76, "symmetry_number": 1}}, "the_parted_bond_in_the_product": "N–H 2.21 Å, order 0.04", "reaction_enthalpy_at_298_K_kJ_mol": {"ωB97M-V": 46.9, "PW6B95-D3(BJ)": 56.0, "PBE0-D3(BJ)": 50.7, "r²SCAN-D4": 15.0, "CCSD(T)": 6.9, "range": "49.1 kJ/mol, 140% of their mean size", "signs": "agree"}, "of_which_zero_point_kJ_mol": -0.1, "reaction_entropy_at_298_K_J_mol_K": -135.2, "ωB97M-V_reaction_free_energy_at_1_bar_kJ_mol": {"100 °C": 97.6, "200 °C": 111.2, "300 °C": 124.6, "400 °C": 137.8}, "paths": [{"whole_spin": "doublet", "tries": 256, "path": "The lowest found. A lower one may exist.", "stages": [{"saddle_between": "the reactants' complex and the product, by descents in DFT", "imaginary_mode_cm-1": "988i", "enthalpy_over_the_free_reactants_at_298_K_kJ_mol": {"ωB97M-V": 91.3, "PW6B95-D3(BJ)": 98.9, "PBE0-D3(BJ)": 90.3, "r²SCAN-D4": 58.1, "CCSD(T)": 56.2, "range": "42.7 kJ/mol, 54% of their mean size", "signs": "agree"}, "of_which_zero_point_kJ_mol": -3.9, "entropy_at_298_K_J_mol_K": -132.7, "parting": ["N–H 1.55 Å, order 0.33"], "forming": ["Co–N 1.91 Å, order 0.70", "Co–H 1.46 Å, order 0.57"], "charge_on_the_first_reactants_atoms_e": 0.07, "spin_on_them": 0.93, "structure_Å": "Co 0.00 0.00 0.00; C 0.10 -1.60 -0.92; O 0.22 -2.59 -1.47; C -1.65 0.03 0.88; O -2.66 0.04 1.39; C -0.37 1.14 -1.41; O -0.54 1.88 -2.26; N 1.24 0.34 1.41; H 2.25 0.30 1.42; H 1.43 0.31 -0.13; H 0.97 1.16 1.95"}], "lowest_complexes_found": [{"what": "the reactants' complex", "enthalpy_over_the_free_reactants_at_298_K_kJ_mol": {"ωB97M-V": -61.9, "PW6B95-D3(BJ)": -59.0, "PBE0-D3(BJ)": -69.1, "r²SCAN-D4": -89.5, "range": "30.5 kJ/mol, 44% of their mean size", "signs": "agree"}, "entropy_at_298_K_J_mol_K": -123.5, "parting": ["N–H 1.02 Å, order 0.98"], "forming": ["Co–N 2.10 Å, order 0.31", "Co–H 2.64 Å, order 0.00"], "charge_on_the_first_reactants_atoms_e": -0.25, "spin_on_them": 0.98}]}], "rates": {"°C": [100, 200, 300, 400], "log10_rate_constant_cm3_per_molecule_and_s": {"ωB97M-V": [-25.9, -23.1, -21.2, -19.9], "PW6B95-D3(BJ)": [-26.9, -23.9, -21.9, -20.5], "PBE0-D3(BJ)": [-25.7, -23.0, -21.1, -19.8], "r²SCAN-D4": [-21.2, -19.4, -18.2, -17.3], "CCSD(T)": [-20.9, -19.2, -18.0, -17.2], "range": [6.0, 4.7, 3.9, 3.3]}, "ωB97M-V_log10_chance_per_collision": [-16.6, -13.9, -12.1, -10.8], "ωB97M-V_limited_at_300_°C_by": "a saddle", "ωB97M-V_tunnelling_factor_at_the_highest_saddle": [2.0, 1.5, 1.3, 1.2]}, "doubts": ["A single product has to lose its energy in collisions, so at a reactor's low pressure the rate can be far lower, or the product may fall apart in another way.", "Some of these results are doubtful; see the notes after them."], "notes_on_the_results": {"doubts": ["CCSD(T) is unsure for CoH(NH2)(CO)3, whose T1 diagnostic is 0.058.", "In ωB97X-D3(BJ) CoH(NH2)(CO)3 has a doublet form at least 127 kJ/mol lower, in which a new H–N bond has formed and a ligand has left the Co, so it may not last.", "CCSD(T) is unsure for the doublet saddle, whose T1 diagnostic is 0.055."]}, "run_times": ["search over shapes, conformers and spins, with the learned potential OrbMol-v2, 3 runs (4 to 11 atoms): 12 to 58 s each on 4 vCPUs (AMD EPYC).", "ωB97X-D3(BJ) relaxations and vibrations, and single points in four functionals, in PySCF (7 atoms): 1,132 s on 16 vCPUs (AMD EPYC).", "ωB97X-D3(BJ) relaxations and vibrations, and single points in four functionals, in PySCF (4 atoms): 16 s on 4 vCPUs (AMD EPYC).", "ωB97X-D3(BJ) relaxations and vibrations, and single points in four functionals, in PySCF (11 atoms): 3,313 s on 8 vCPUs (AMD EPYC).", "search for a reaction's path, with the learned potential OrbMol-v2, 3 runs (11 atoms): 170 to 501 s each on 16 vCPUs (AMD EPYC, Intel Xeon).", "ωB97X-D3(BJ) saddle search and vibrations, and single points in four functionals, in PySCF (11 atoms): 2,758 s on 8 vCPUs (AMD EPYC).", "ωB97X-D3(BJ) relaxation of a complex, its vibrations, and single points in four functionals, in PySCF (11 atoms): 1,510 s on 8 vCPUs (AMD EPYC).", "CCSD(T) in a triple-zeta basis, and MP2 in that and a quadruple-zeta one, in PySCF, 2 runs (11 atoms): 10,003 to 10,364 s each on 32 vCPUs (AMD EPYC).", "CCSD(T) in a triple-zeta basis, and MP2 in that and a quadruple-zeta one, in PySCF (7 atoms): 3,548 s on 16 vCPUs (AMD EPYC).", "CCSD(T) in a triple-zeta basis, and MP2 in that and a quadruple-zeta one, in PySCF (4 atoms): 8 s on 4 vCPUs (AMD EPYC)."]}